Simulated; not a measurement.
{"series": "Wet etching of Ge(SiH₃)(OH)₂–SiH₃ by F⁻", "what_changes": "the number of explicit waters", "about": "These values are gathered from the members' own records, and the series may have further members that aren't given here. A pair of members is compared in the methods that have both. The methods disagree on it if two put it in opposite orders, each by more than any stated margin, and it's otherwise too close to tell if one is within that margin. Signs are counted likewise. A percentage is null where the mean size is within the margin. Agreement between methods doesn't show that they're right.", "quantities": [{"quantity": "the free-energy barrier at 25 °C, in kJ/mol, as the largest rise from the separate reactants, their complex or an intermediate", "methods_and_checks": ["Each cluster is a free molecule, whose name gives the bond that breaks after a dash, or as atoms 1 and 2 of its SMILES, and one step's rate isn't a film's etch rate. The functionals' values are def2-TZVPD single points by PySCF 2.15.1, in SMD water unless another continuum is named, on B3LYP-D4's structures, which a learned potential proposed, and with B3LYP-D4's vibrations. Any CCSD(T) is Psi4 1.11's DLPNO, with MP2's correction to the basis limit and ωB97M-V's solvation. The separate reactants are the cluster alone, and the etchant with its waters, each at 1 mol/L but for water, which is pure. Every method's barrier is along the path whose top is the lowest found by ωB97M-V, though it may start from a minimum beside that path, and every method's highest free energy is on that same path, which needn't be the lowest by the other methods. These calculations missed their check against measurements. ωB97M-V's barriers are 13 kJ/mol (17%) off on average for molecules in water, and order 49 of 53 clearly different pairs rightly, but its differences are about as far off as the measured ones are large. Against films' etch rates it's 27 kJ/mol (30%) off for Si, Ge and their compounds, and 44 (54%) too low for metals' oxides. It orders only 24 of 35 clear pairs of films rightly, and wrongly makes nitride faster than silica in dilute HF, and Ge slower than Si in H₂O₂.", {"for": ["no further water molecules", "1 further water molecule"], "about": "The continuum alone hydrates a small ion too weakly, so with few waters the separate reactants lie too high, by tens of kJ/mol where there are none, and the levels above them are too low. The barrier can still be much higher, with so little water to carry a proton or hydrate the group that leaves."}], "members": [{"member": "no further water molecules", "note": "Associative.", "ωB97M-V": 82.6, "PBE0-D3(BJ)": 73.7, "r²SCAN-D4": 74.4, "LC-ωPBE-D3(BJ)": 86.3, "CCSD(T)": 77.4, "ωB97M-V in C-PCM": 82.0}, {"member": "1 further water molecule", "note": "Associative.", "ωB97M-V": 91.9, "PBE0-D3(BJ)": 92.3, "r²SCAN-D4": 87.8, "LC-ωPBE-D3(BJ)": 102.7, "CCSD(T)": 94.6, "ωB97M-V in C-PCM": 86.2}, {"member": "2 further water molecules", "note": "Associative.", "ωB97M-V": 107.5, "PBE0-D3(BJ)": 108.5, "r²SCAN-D4": 103.5, "LC-ωPBE-D3(BJ)": 126.0, "CCSD(T)": 115.0, "ωB97M-V in C-PCM": 96.2}, {"member": "3 further water molecules", "note": "Associative.", "ωB97M-V": 124.6, "PBE0-D3(BJ)": 122.4, "r²SCAN-D4": 118.3, "LC-ωPBE-D3(BJ)": 141.6, "CCSD(T)": 134.3, "ωB97M-V in C-PCM": 113.2}, {"member": "4 further water molecules", "note": "Associative.", "ωB97M-V": 150.1, "PBE0-D3(BJ)": 143.7, "r²SCAN-D4": 131.1, "LC-ωPBE-D3(BJ)": 163.4, "ωB97M-V in C-PCM": 132.6}, {"member": "6 further water molecules", "note": "Direct.", "ωB97M-V": 138.9, "PBE0-D3(BJ)": 135.5, "r²SCAN-D4": 134.0, "LC-ωPBE-D3(BJ)": 158.9, "ωB97M-V in C-PCM": 124.5}], "agreement": {"margin": 4.0, "all methods": {"on_each_member's_sign": {"agree": 6, "disagree": 0}, "on_each_pair's_order": {"agree": 14, "disagree": 0, "too_close_to_tell": 1}}, "PBE0-D3(BJ) against ωB97M-V": {"on_each_member's_sign": {"agree": 6, "disagree": 0}, "on_each_pair's_order": {"agree": 15, "disagree": 0}, "mean_difference": -3.25, "mean_absolute_difference_as_percent_of_the_mean_size": 3.2, "mean_absolute_difference_in_changes_between_members_as_percent_of_their_mean_size": 14.3}, "r²SCAN-D4 against ωB97M-V": {"on_each_member's_sign": {"agree": 6, "disagree": 0}, "on_each_pair's_order": {"agree": 14, "disagree": 0, "too_close_to_tell": 1}, "mean_difference": -7.75, "mean_absolute_difference_as_percent_of_the_mean_size": 6.7, "mean_absolute_difference_in_changes_between_members_as_percent_of_their_mean_size": 17.9}, "LC-ωPBE-D3(BJ) against ωB97M-V": {"on_each_member's_sign": {"agree": 6, "disagree": 0}, "on_each_pair's_order": {"agree": 15, "disagree": 0}, "mean_difference": 13.9, "mean_absolute_difference_as_percent_of_the_mean_size": 12.0, "mean_absolute_difference_in_changes_between_members_as_percent_of_their_mean_size": 21.9}, "ωB97M-V in C-PCM against ωB97M-V": {"on_each_member's_sign": {"agree": 6, "disagree": 0}, "on_each_pair's_order": {"agree": 15, "disagree": 0}, "mean_difference": -10.1, "mean_absolute_difference_as_percent_of_the_mean_size": 8.8, "mean_absolute_difference_in_changes_between_members_as_percent_of_their_mean_size": 22.3}, "CCSD(T) against ωB97M-V": {"on_each_member's_sign": {"agree": 4, "disagree": 0}, "on_each_pair's_order": {"agree": 6, "disagree": 0}, "mean_difference": 3.68, "mean_absolute_difference_as_percent_of_the_mean_size": 6.2, "mean_absolute_difference_in_changes_between_members_as_percent_of_their_mean_size": 35.0}}}, {"quantity": "the path's highest free energy above the separate reactants at 25 °C, in kJ/mol", "methods_and_checks": ["Each cluster is a free molecule, whose name gives the bond that breaks after a dash, or as atoms 1 and 2 of its SMILES, and one step's rate isn't a film's etch rate. The functionals' values are def2-TZVPD single points by PySCF 2.15.1, in SMD water unless another continuum is named, on B3LYP-D4's structures, which a learned potential proposed, and with B3LYP-D4's vibrations. Any CCSD(T) is Psi4 1.11's DLPNO, with MP2's correction to the basis limit and ωB97M-V's solvation. The separate reactants are the cluster alone, and the etchant with its waters, each at 1 mol/L but for water, which is pure. Every method's barrier is along the path whose top is the lowest found by ωB97M-V, though it may start from a minimum beside that path, and every method's highest free energy is on that same path, which needn't be the lowest by the other methods. These calculations missed their check against measurements. ωB97M-V's barriers are 13 kJ/mol (17%) off on average for molecules in water, and order 49 of 53 clearly different pairs rightly, but its differences are about as far off as the measured ones are large. Against films' etch rates it's 27 kJ/mol (30%) off for Si, Ge and their compounds, and 44 (54%) too low for metals' oxides. It orders only 24 of 35 clear pairs of films rightly, and wrongly makes nitride faster than silica in dilute HF, and Ge slower than Si in H₂O₂.", {"for": ["no further water molecules", "1 further water molecule"], "about": "The continuum alone hydrates a small ion too weakly, so with few waters the separate reactants lie too high, by tens of kJ/mol where there are none, and the levels above them are too low. The barrier can still be much higher, with so little water to carry a proton or hydrate the group that leaves."}], "members": [{"member": "no further water molecules", "ωB97M-V": 50.3, "PBE0-D3(BJ)": 46.5, "r²SCAN-D4": 34.8, "LC-ωPBE-D3(BJ)": 64.5, "CCSD(T)": 52.7, "ωB97M-V in C-PCM": 51.0}, {"member": "1 further water molecule", "ωB97M-V": 86.9, "PBE0-D3(BJ)": 85.7, "r²SCAN-D4": 75.2, "LC-ωPBE-D3(BJ)": 102.6, "CCSD(T)": 91.8, "ωB97M-V in C-PCM": 79.6}, {"member": "2 further water molecules", "ωB97M-V": 107.5, "PBE0-D3(BJ)": 108.5, "r²SCAN-D4": 103.3, "LC-ωPBE-D3(BJ)": 126.0, "CCSD(T)": 115.0, "ωB97M-V in C-PCM": 96.2}, {"member": "3 further water molecules", "ωB97M-V": 124.6, "PBE0-D3(BJ)": 122.4, "r²SCAN-D4": 118.3, "LC-ωPBE-D3(BJ)": 141.6, "CCSD(T)": 134.3, "ωB97M-V in C-PCM": 113.2}, {"member": "4 further water molecules", "ωB97M-V": 150.1, "PBE0-D3(BJ)": 143.7, "r²SCAN-D4": 131.1, "LC-ωPBE-D3(BJ)": 163.4, "ωB97M-V in C-PCM": 132.6}, {"member": "6 further water molecules", "ωB97M-V": 138.9, "PBE0-D3(BJ)": 135.5, "r²SCAN-D4": 134.0, "LC-ωPBE-D3(BJ)": 158.9, "ωB97M-V in C-PCM": 124.5}], "agreement": {"margin": 4.0, "all methods": {"on_each_member's_sign": {"agree": 6, "disagree": 0}, "on_each_pair's_order": {"agree": 14, "disagree": 0, "too_close_to_tell": 1}}, "PBE0-D3(BJ) against ωB97M-V": {"on_each_member's_sign": {"agree": 6, "disagree": 0}, "on_each_pair's_order": {"agree": 15, "disagree": 0}, "mean_difference": -2.67, "mean_absolute_difference_as_percent_of_the_mean_size": 2.7, "mean_absolute_difference_in_changes_between_members_as_percent_of_their_mean_size": 6.8}, "r²SCAN-D4 against ωB97M-V": {"on_each_member's_sign": {"agree": 6, "disagree": 0}, "on_each_pair's_order": {"agree": 14, "disagree": 0, "too_close_to_tell": 1}, "mean_difference": -10.3, "mean_absolute_difference_as_percent_of_the_mean_size": 9.4, "mean_absolute_difference_in_changes_between_members_as_percent_of_their_mean_size": 16.5}, "LC-ωPBE-D3(BJ) against ωB97M-V": {"on_each_member's_sign": {"agree": 6, "disagree": 0}, "on_each_pair's_order": {"agree": 15, "disagree": 0}, "mean_difference": 16.4, "mean_absolute_difference_as_percent_of_the_mean_size": 15.0, "mean_absolute_difference_in_changes_between_members_as_percent_of_their_mean_size": 7.1}, "ωB97M-V in C-PCM against ωB97M-V": {"on_each_member's_sign": {"agree": 6, "disagree": 0}, "on_each_pair's_order": {"agree": 15, "disagree": 0}, "mean_difference": -10.2, "mean_absolute_difference_as_percent_of_the_mean_size": 9.5, "mean_absolute_difference_in_changes_between_members_as_percent_of_their_mean_size": 16.7}, "CCSD(T) against ωB97M-V": {"on_each_member's_sign": {"agree": 4, "disagree": 0}, "on_each_pair's_order": {"agree": 6, "disagree": 0}, "mean_difference": 6.13, "mean_absolute_difference_as_percent_of_the_mean_size": 6.6, "mean_absolute_difference_in_changes_between_members_as_percent_of_their_mean_size": 10.1}}}]}